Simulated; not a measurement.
{"formula": "Ta4Pd3Se16", "space_group": "C2/m", "property": "plasma frequency and Fermi velocity", "method": {"name": "r²SCAN+rVV10", "program": "The DFT code and BoltzTraP2 26.3.1", "known_error": "In our tests on 28 metals, its plasma frequencies missed the measured ones by 13% in the median and were mostly too high, most of all in the magnets Fe and FeSn, at 1.7 and 2.6 times the measured."}, "notes": ["BoltzTraP2 interpolated the bands from 2444 irreducible k-points. The sums over the Fermi surface are at 300 K, without spin–orbit coupling. The plasma frequency is Drude's, unscreened. All electrons are taken to have one mean free path λ, which isn't calculated. Correlations that make electrons heavier are left out."], "values": {"plasma_frequency_eV": 1.4, "rms_fermi_velocity_1e5_m_per_s": 2.67, "resistivity_times_mean_free_path_1e-16_ohm_m2": 77.5, "lowest_plasma_frequency_eV": 0.57, "highest_plasma_frequency_eV": 2.05, "resistivity_times_mean_free_path_along_best_axis_1e-16_ohm_m2": 44.2, "resistivity_times_mean_free_path_along_worst_axis_1e-16_ohm_m2": 297}, "structure": {"cell": {"a": 20.111, "b": 3.552, "c": 16.438, "beta": 119.74}, "sites": [["Pd", "2a", 0, 0, 0], ["Pd", "4i", 0.1666, 0, 0.7021], ["Ta", "4i", 0.2856, 0, 0.4149], ["Ta", "4i", 0.4181, 0, 0.1475], ["Se", "4i", 0.0165, 0, 0.2636], ["Se", "4i", 0.1204, 0, 0.9875], ["Se", "4i", 0.1077, 0, 0.5239], ["Se", "4i", 0.1863, 0, 0.8689], ["Se", "4i", 0.2267, 0, 0.2448], ["Se", "4i", 0.3131, 0, 0.5965], ["Se", "4i", 0.4295, 0, 0.3164], ["Se", "4i", 0.4575, 0, 0.8772]], "relaxed_in": "r²SCAN+rVV10", "starting_structure": "a guess, made by putting other elements into another crystal's structure, and relaxing or resizing it with learned potentials"}, "ground_state": {"method": "r²SCAN+rVV10", "program": "dft", "energy_above_hull_meV_per_atom": 10, "magnetic_order": "none"}, "notes_on_the_results": {"notes": ["The plasma frequency is 2.05 eV along b, 1.17 at 13° from c and 0.57 at 13° from the normal to the bc plane, with a root mean square of 1.40. On their own k-mesh, these sums have 0.23 states per eV and atom at the Fermi level.", "The resistivity times λ is 44.2 × 10⁻¹⁶ Ω m² along b, 78.5 at 11° from c and 297 at 11° from the normal to the bc plane, with a harmonic mean of 77.5."]}, "run_times": {"this_property": ["r²SCAN+rVV10 single point with band energies, 13 runs (23 atoms, 96 k-points): from 45 s (bands at 137 k-points) to 2.8 min (bands at 320 k-points) on 16 vCPUs, summing to 22 min.", "BoltzTraP2, band interpolation and Boltzmann transport, 5 runs (23 atoms): from 1 s (8 bands, 56 irreducible k-points) to 24 s (8 bands, 2,444 irreducible k-points) on 4 vCPUs (AMD EPYC), summing to 31 s.", "Together these used 5.9 vCPU-hours."]}}